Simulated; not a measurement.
{"subject": "Segregation of Mo to the Σ5 (310)[001] symmetric tilt boundary of Cu (fcc)", "series": ["Guests at the Σ5 (310)[001] symmetric tilt boundary of Cu (fcc), in which the guest changes", "Mo at the grain boundaries of Cu (fcc), in which the boundary changes", "Mo at the Σ5 (310)[001] symmetric tilt boundary of fcc metals, in which the host changes"], "method": "Plane-wave PAW r²SCAN, at a cutoff of 450 eV, with no spin–orbit coupling, zero-point energy or entropy. The periodic cell has 160 sites and one guest for every 0.81 nm² of the boundary, 9.1 Å from its images. Its size is fixed, and its second boundary, whose atoms are held, is 11.6 Å away. The learned potential PET-MAD proposed forms at the boundary from 22 starts. r²SCAN relaxed 7 of those forms, mostly the likeliest to be lowest. The perfect crystal, in a cell of 108 sites, was searched likewise. The starts had the guest both on sites and in holes, and an atom that it replaces goes to the perfect crystal. A guest beside a vacancy wasn't tried, and a large one may lie lower there. Relaxations ran to 0.015 eV/Å, looser than the program's default, on 4 k-points with a Gaussian smearing of 0.25 eV. Each energy is a single point on 32 k-points, at a smearing of 0.15 eV, with a search for lower electronic states, extrapolated to no smearing. In those the program solves a few k-points and interpolates to the rest, which isn't its default, and the search's trials take a coarser mesh. The other cells' meshes are about as dense. The other methods are such single points on r²SCAN's lowest structures, scaled to their own volume of Cu: PBEsol (360 eV, lengths × 0.9964) and RPBE (360 eV, lengths × 1.0269). Neighbours are an element's atoms up to 1.25 times as far as its nearest. A segregation energy is a form's energy less that of the guest's lowest form in the perfect crystal, so a negative one means that the boundary binds it. Whether the guest would dissolve or precipitate isn't tested.", "known_errors": "In our tests on 14 cases in metals, twice the area moved the lowest segregation energy by 0.04 eV on average (6% of the mean size, and at most 0.20 eV), and the change in the work of separation by 0.05 eV on average (5% of the mean size, and at most 0.39 eV). Harder searches on other potentials found a form over 0.05 eV lower, in the bulk or at the boundary, in none of 40 random cases, and on the faces in 1 of 40.", "lab_check": "This sort missed its lab check, of segregation energies in metals. Differences between guests' enthalpies in one metal were off by 0.43 eV, or 139% of their measured size. The median of three of our higher-energy boundaries stood for a polycrystal. Ours is the lowest site's energy at 0 K, while a measurement is made hot, and averages over many sites.", "clean_boundary": {"method": "r²SCAN", "crystal": "fcc", "sigma": 5, "disorientation_deg": 36.87, "energy_J_m2": 0.972, "excess_volume_A": 0.33, "work_of_separation_J_m2": 2.82, "roomiest_hole_radius_A": 2.03, "roomiest_hole_radius_in_the_bulk_A": 1.79, "repeat_in_coincidence_cells": 1, "found_by": "A search of 1,189 trials on interatomic potentials, ranked by the learned PET-MAD, varied the grains' slide, the boundary's number of atoms and its repeat, at the crystal's composition. r²SCAN relaxed the lowest candidates, and this is the lowest of those that ended soundly, or the simplest that ties with it."}, "in_the_perfect_crystal": [{"form": "in place of Cu", "r²SCAN": {"site_without_the_guest": {"neighbours": "12 Cu at a mean 2.53 Å", "Voronoi_volume_A3": 11.4}, "guest_to_neighbours_A": {"Cu": [2.57, 2.57, 2.57, 2.57, 2.57, 2.57, 2.57, 2.57, 2.57, 2.57, 2.57, 2.57]}, "guest_Voronoi_volume_A3": 12.0, "largest_move_of_the_host_A": 0.05, "guest_Bader_charge_e": 0.55, "guest_Hirshfeld_moment_muB": 0.0}, "PBEsol": {"guest_Hirshfeld_moment_muB": 0.0}, "RPBE": {"guest_Hirshfeld_moment_muB": 0.0}}], "at_the_boundary": [{"form": "in place of Cu, on the plane (the roomiest site)", "such_places_per_nm2": 4.95, "r²SCAN": {"site_without_the_guest": {"neighbours": "14 Cu at a mean 2.75 Å", "Voronoi_volume_A3": 14.1}, "guest_to_neighbours_A": {"Cu": [2.65, 2.65, 2.68, 2.68, 2.68, 2.68, 2.82, 2.83, 2.83, 2.83, 2.84, 2.84, 2.86, 2.87]}, "guest_Voronoi_volume_A3": 14.6, "largest_move_of_the_host_A": 0.07, "guest_Bader_charge_e": 0.68, "guest_Hirshfeld_moment_muB": 1.37, "segregation_energy_eV": -0.82}, "PBEsol": {"guest_Hirshfeld_moment_muB": 0.0}, "RPBE": {"guest_Hirshfeld_moment_muB": 0.93}}, {"form": "in place of Cu, 2.1 Å from the plane", "such_places_per_nm2": 9.89, "r²SCAN": {"site_without_the_guest": {"neighbours": "12 Cu at a mean 2.56 Å", "Voronoi_volume_A3": 11.8}, "guest_to_neighbours_A": {"Cu": [2.48, 2.5, 2.57, 2.57, 2.58, 2.58, 2.6, 2.6, 2.63, 2.64, 2.75, 2.76]}, "guest_Voronoi_volume_A3": 12.5, "largest_move_of_the_host_A": 0.12, "guest_Bader_charge_e": 0.57, "guest_Hirshfeld_moment_muB": 0.0, "segregation_energy_eV": -0.35}}, {"form": "in place of Cu, 1.6 Å from the plane", "such_places_per_nm2": 9.89, "r²SCAN": {"site_without_the_guest": {"neighbours": "11 Cu at a mean 2.54 Å", "Voronoi_volume_A3": 12.2}, "guest_to_neighbours_A": {"Cu": [2.49, 2.49, 2.56, 2.56, 2.6, 2.61, 2.61, 2.65, 2.65, 2.65, 2.78, 2.95]}, "guest_Voronoi_volume_A3": 13.1, "largest_move_of_the_host_A": 0.15, "guest_Bader_charge_e": 0.62, "guest_Hirshfeld_moment_muB": 0.0, "segregation_energy_eV": -0.26}}, {"form": "in place of Cu, 2.7 Å from the plane", "such_places_per_nm2": 9.89, "r²SCAN": {"site_without_the_guest": {"neighbours": "12 Cu at a mean 2.55 Å", "Voronoi_volume_A3": 11.6}, "guest_to_neighbours_A": {"Cu": [2.5, 2.51, 2.55, 2.55, 2.57, 2.58, 2.6, 2.6, 2.6, 2.61, 2.62, 2.77]}, "guest_Voronoi_volume_A3": 12.2, "largest_move_of_the_host_A": 0.12, "guest_Bader_charge_e": 0.56, "guest_Hirshfeld_moment_muB": 0.0, "segregation_energy_eV": -0.22}}, {"form": "in place of Cu, 3.3 Å from the plane", "such_places_per_nm2": 9.89, "r²SCAN": {"site_without_the_guest": {"neighbours": "12 Cu at a mean 2.53 Å", "Voronoi_volume_A3": 11.4}, "guest_to_neighbours_A": {"Cu": [2.51, 2.56, 2.56, 2.57, 2.58, 2.58, 2.58, 2.58, 2.59, 2.59, 2.59, 2.6]}, "guest_Voronoi_volume_A3": 12.1, "largest_move_of_the_host_A": 0.11, "guest_Bader_charge_e": 0.58, "guest_Hirshfeld_moment_muB": 0.0, "segregation_energy_eV": -0.21}}, {"form": "on a site of Cu, whose atom it has pushed into a hole, 1.6 Å from the plane", "such_places_per_nm2": 9.89, "r²SCAN": {"site_without_the_guest": {"neighbours": "11 Cu at a mean 2.54 Å", "Voronoi_volume_A3": 12.2}, "guest_to_neighbours_A": {"Cu": [2.45, 2.52, 2.53, 2.53, 2.53, 2.54, 2.57, 2.58, 2.63, 2.69, 2.7, 2.82]}, "guest_Voronoi_volume_A3": 12.2, "largest_move_of_the_host_but_for_the_pushed_atom_A": 0.46, "guest_Bader_charge_e": 0.58, "guest_Hirshfeld_moment_muB": 0.0, "segregation_energy_eV": 0.23}}, {"form": "in place of Cu, on the plane (the tightest site)", "such_places_per_nm2": 4.95, "r²SCAN": {"site_without_the_guest": {"neighbours": "10 Cu at a mean 2.47 Å", "Voronoi_volume_A3": 11.4}, "guest_to_neighbours_A": {"Cu": [2.5, 2.5, 2.51, 2.51, 2.51, 2.51, 2.55, 2.55, 2.63, 2.64]}, "guest_Voronoi_volume_A3": 12.5, "largest_move_of_the_host_A": 0.1, "guest_Bader_charge_e": 0.5, "guest_Hirshfeld_moment_muB": 0.0, "segregation_energy_eV": 0.37}}], "lowest_form": {"segregation_energy_eV": {"r²SCAN": -0.82, "PBEsol": -0.78, "RPBE": -0.54}, "agreement": "The methods agree on the sign. In r²SCAN, PBEsol and RPBE the boundary binds the guest. They span 0.28 eV, or 34% of the largest."}, "cohesion": {"method": "The cell is parted at the weakest cut that was found for the clean boundary (others may be as weak) by 13 Å of vacuum, with a dipole correction, and relaxed. The change in the work of separation is the guest's energy on the faces less that in its lowest form at the boundary (Rice and Wang's measure), so a positive one strengthens it and a negative one embrittles it. This is ideal brittle parting, with no plasticity, and it matters only as far as the guest gathers there. r²SCAN relaxed 4 of the potential's forms on the faces.", "lab_check": "This sort passed its lab check, of the sign of a guest's effect on cohesion in metals. Most of those measurements are loose, and the size of the change is unchecked.", "with_the_guest_in_its_lowest_form_on_or_just_under_either_face": {"form": "in place of Cu, 2.0 Å beneath the outermost plane of a face", "r²SCAN": {"site_without_the_guest": {"neighbours": "12 Cu at a mean 2.52 Å", "Voronoi_volume_A3": 11.2}, "guest_to_neighbours_A": {"Cu": [2.45, 2.52, 2.52, 2.56, 2.57, 2.57, 2.59, 2.59, 2.6, 2.6, 2.6, 2.62]}, "guest_Voronoi_volume_A3": 11.9, "largest_move_of_the_host_A": 0.14, "guest_Bader_charge_e": 0.59, "guest_Hirshfeld_moment_muB": 0.0, "change_in_work_function_eV": -0.07, "segregation_energy_eV": -0.39}, "PBEsol": {"guest_Hirshfeld_moment_muB": 0.0}, "RPBE": {"guest_Hirshfeld_moment_muB": 0.0}, "change_in_work_of_separation_eV_per_guest": {"r²SCAN": 0.43, "PBEsol": 0.4, "RPBE": 0.18}, "at_this_coverage": {"r²SCAN": {"J_m2": 0.09, "percent_of_the_clean_work": 3.0}}, "agreement": "The methods agree on the sign. In r²SCAN, PBEsol and RPBE it raises the work of separation of the boundary. They span 0.25 eV, or 58% of the largest."}, "with_the_guest_left_where_that_cut_finds_it": {"form": "in place of Cu, 0.2 Å beneath the outermost plane of a face", "r²SCAN": {"site_without_the_guest": {"neighbours": "8 Cu at a mean 2.49 Å"}, "guest_off_that_site_A": 0.31, "guest_to_neighbours_A": {"Cu": [2.6, 2.6, 2.63, 2.63, 2.67, 2.67, 2.67, 2.71]}, "largest_move_of_the_host_A": 0.12, "guest_Bader_charge_e": 0.5, "guest_Hirshfeld_moment_muB": 2.94, "change_in_work_function_eV": -0.03, "segregation_energy_eV": 0.33}, "PBEsol": {"guest_Hirshfeld_moment_muB": 2.21}, "RPBE": {"guest_Hirshfeld_moment_muB": 2.84}, "change_in_work_of_separation_eV_per_guest": {"r²SCAN": 1.15, "PBEsol": 1.58, "RPBE": 1.22}, "at_this_coverage": {"r²SCAN": {"J_m2": 0.23, "percent_of_the_clean_work": 8.1}}, "agreement": "The methods agree on the sign. In r²SCAN, PBEsol and RPBE it raises the work of this parting, which isn't the easiest. They span 0.43 eV, or 27% of the largest."}}, "structure": {"about": "The lowest form at the boundary, relaxed in r²SCAN, in Å, from the guest outwards. The boundary is normal to z.", "cell": [[7.151, 5.654, 0.0], [-7.151, 5.654, 0.0], [0.0, 0.0, 23.268]], "atoms": "Mo 0.00 0.00 0.00; Cu -1.83 -1.92 0.00; Cu 1.82 -1.93 -0.01; Cu 1.83 1.59 1.15; Cu 1.82 1.59 -1.16; Cu -1.83 1.58 -1.16; Cu -1.83 1.59 1.15; Cu 1.78 -0.67 2.08; Cu -1.79 -0.67 2.09; Cu 1.78 -0.67 -2.10; Cu -1.79 -0.67 -2.10; Cu 0.00 -2.38 1.54; Cu 0.00 -2.38 -1.55; Cu 0.00 1.00 2.68; Cu 0.00 1.00 -2.69; Cu 3.53 -0.03 -0.01; Cu -3.54 -0.03 0.00; Cu 0.00 3.28 1.53; Cu 0.00 3.28 -1.54; Cu 0.00 -1.25 3.82; Cu -0.01 -1.25 -3.83; Cu 1.82 3.81 0.00; Cu -1.83 3.81 0.00; Cu 3.57 -2.36 1.60; Cu -3.57 -2.36 1.60; Cu 3.57 -2.37 -1.61; Cu -3.57 -2.36 -1.61; Cu 3.58 0.98 2.73; Cu 3.58 0.98 -2.73; Cu -3.58 0.98 2.73; Cu -3.58 0.98 -2.74; Cu 1.78 2.73 3.30; Cu 1.78 2.73 -3.31; Cu -1.79 2.73 3.31; Cu -1.79 2.73 -3.31; Cu 1.80 -4.13 1.15; Cu -1.81 -4.13 -1.15; Cu -1.81 -4.13 1.15; Cu 1.80 -4.13 -1.16; Cu 1.78 -2.93 3.29; Cu -1.78 -2.93 3.29; Cu 1.78 -2.93 -3.30; Cu 1.78 0.44 4.39; Cu -1.78 -2.93 -3.30; Cu -1.79 0.44 4.39; Cu 1.78 0.44 -4.40; Cu -1.79 0.44 -4.40; Cu 3.57 -1.25 3.84; Cu -3.57 -1.25 3.84; Cu 3.57 -1.25 -3.85; Cu 0.00 -4.67 2.70; Cu -3.58 -1.25 -3.85; Cu 0.00 -4.67 -2.71; Cu 0.00 2.13 4.98; Cu 0.00 2.13 -4.98; Cu 0.00 5.62 -0.01; Cu 5.36 -0.69 2.12; Cu 5.36 -0.68 -2.12; Cu -5.37 -0.69 2.12; Cu -5.37 -0.69 -2.12; Cu 0.00 4.39 3.83; Cu 0.00 4.39 -3.84; Cu 0.00 -3.51 4.97; Cu -0.01 -0.13 6.09; Cu -0.01 -3.52 -4.98; Cu 1.78 -1.82 5.54; Cu -1.79 -1.82 5.54; Cu 1.78 -1.82 -5.54; Cu -0.01 -0.13 -6.10; Cu -1.79 -1.82 -5.54; Cu 3.57 2.14 4.98; Cu 3.57 2.14 -4.99; Cu -3.58 2.14 4.98; Cu -3.58 2.14 -4.99; Cu 5.36 0.44 4.40; Cu 5.36 0.44 -4.41; Cu -5.37 0.44 4.40; Cu -5.37 0.44 -4.41; Cu 1.78 3.84 5.55; Cu -1.79 3.84 5.55; Cu 1.78 3.84 -5.55; Cu -1.79 3.84 -5.56; Cu 3.57 -0.13 6.10; Cu -3.58 -0.13 6.10; Cu 3.57 -0.13 -6.10; Cu 1.78 1.57 6.66; Cu -1.79 1.57 6.66; Cu -3.58 -0.13 -6.10; Cu 1.78 1.57 -6.67; Cu -1.79 1.57 -6.67; Cu -0.01 -2.39 7.24; Cu -0.01 -2.39 -7.25; Cu -0.01 3.27 7.25; Cu -0.01 3.27 -7.25; Cu 1.78 -4.08 6.66; Cu -1.79 -4.08 6.66; Cu 1.78 -4.08 -6.67; Cu -1.79 -4.08 -6.67; Cu 1.78 -0.69 7.80; Cu -1.79 -0.69 7.80; Cu 1.78 -0.69 -7.81; Cu -1.79 -0.69 -7.81; Cu 0.00 5.53 6.09; Cu -0.01 5.53 -6.10; Cu -0.01 0.98 8.34; Cu -0.01 0.98 -8.34; Cu 3.57 -2.38 7.24; Cu 3.57 -2.38 -7.25; Cu -3.58 -2.38 7.24; Cu -3.58 -2.38 -7.25; Cu 3.57 0.98 8.34; Cu 3.57 0.98 -8.35; Cu -3.58 0.98 8.34; Cu -3.58 0.98 -8.35; Cu 5.36 -0.69 7.81; Cu 5.36 -0.69 -7.81; Cu -5.37 -0.69 7.81; Cu 1.78 2.72 8.93; Cu -1.80 2.72 8.93; Cu -5.37 -0.69 -7.81; Cu 1.78 2.72 -8.93; Cu -1.80 2.72 -8.93; Cu -0.01 -4.67 8.34; Cu 1.78 -2.93 8.93; Cu -0.01 -4.67 -8.35; Cu -1.80 -2.93 8.93; Cu 1.78 -2.93 -8.93; Cu -1.79 -2.93 -8.93; Cu -0.01 -1.27 9.53; Cu -0.01 -1.27 -9.54; Cu 1.78 0.43 10.07; Cu -1.80 0.43 10.07; Cu 1.78 0.43 -10.07; Cu -1.80 0.43 -10.07; Cu 3.57 -1.27 9.53; Cu -3.58 -1.27 9.53; Cu 3.57 -1.27 -9.54; Cu -3.58 -1.27 -9.54; Cu -0.01 4.38 9.53; Cu -0.01 4.38 -9.54; Cu -0.01 2.16 10.48; Cu -0.01 2.16 -10.49; Cu -0.01 -3.50 10.48; Cu -0.01 -3.50 -10.49; Cu 3.57 2.16 10.48; Cu -3.58 2.16 10.48; Cu 3.57 2.16 -10.49; Cu -3.58 2.16 -10.49; Cu 5.36 0.43 10.07; Cu 5.36 0.43 -10.07; Cu -5.37 0.43 10.07; Cu -5.37 0.43 -10.07; Cu -0.01 -0.08 11.63; Cu 1.78 -1.91 11.63; Cu -1.80 -1.91 11.63; Cu 3.57 -0.08 11.63; Cu -3.58 -0.08 11.63; Cu 1.78 3.74 11.63; Cu -1.80 3.74 11.63; Cu -0.01 5.57 11.63"}, "run_times": ["relaxations with the learned potential PET-MAD, which propose the guest's sites, 3 runs (108 to 160 atoms): 74 to 351 s each on 16 vCPUs (AMD EPYC, Intel Xeon).", "r²SCAN relaxation, 7 runs (108 to 160 atoms): 95 to 1,091 s each on 8 vCPUs (AMD EPYC).", "r²SCAN single point, with a search for lower electronic states, in the DFT code (108 atoms): 354 s on 16 vCPUs (AMD EPYC).", "r²SCAN single point, with a search for lower electronic states, in the DFT code (108 atoms): 66 s on one H100.", "PBEsol stresses of the perfect crystal, for its lattice, in the DFT code (1 atoms): 4 s on 16 vCPUs (AMD EPYC).", "PBEsol single point, with a search for lower electronic states, in the DFT code, 2 runs (108 atoms): 319 to 643 s each on 8 vCPUs (AMD EPYC).", "RPBE stresses of the perfect crystal, for its lattice, in the DFT code (1 atoms): 5 s on 16 vCPUs (AMD EPYC).", "RPBE single point, with a search for lower electronic states, in the DFT code, 2 runs (108 atoms): 466 to 953 s each on 8 vCPUs (AMD EPYC).", "r²SCAN relaxation, 8 runs (160 to 161 atoms): 15 to 32 s each on one H200.", "r²SCAN relaxation, 4 runs (160 atoms): 12 to 25 s each on one H100.", "r²SCAN single point, with a search for lower electronic states, in the DFT code, 11 runs (160 to 161 atoms): 44 to 87 s each on one H200.", "PBEsol single point, with a search for lower electronic states, in the DFT code, 3 runs (160 atoms): 32 to 40 s each on one H200.", "PBEsol single point, with a search for lower electronic states, in the DFT code (160 atoms): 26 s on one H100.", "RPBE single point, with a search for lower electronic states, in the DFT code, 4 runs (160 atoms): 26 to 50 s each on one H200.", "r²SCAN relaxation (160 atoms): 147 s on 16 vCPUs (AMD EPYC).", "PBEsol single point, with a search for lower electronic states, in the DFT code (160 atoms): 970 s on 16 vCPUs (AMD EPYC).", "RPBE single point, with a search for lower electronic states, in the DFT code (160 atoms): 917 s on 16 vCPUs (AMD EPYC)."]}